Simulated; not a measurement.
{"title": "Ordered monolayers of R–SO₃H (R = butyl) on bare Al(111)", "method": "Plane-wave PAW DFT in VASP 6.6.1, at 0 K with no vibrations. rev-vdW-DF2 relaxed the structures, and r²SCAN+rVV10, optB88-vdW and BEEF-vdW are single points on those. The three vdW-DFs use VASP's recommended PAW datasets at 500 eV, and r²SCAN+rVV10 harder ones at 600 eV. The single points have real-space projectors, a dipole correction and on a metal a finer mesh of k-points than the relaxations. Smearing is Gaussian, of 0.15 eV on a metal and otherwise 0.03, and energies are extrapolated to none. At each density, rigid molecules with extended chains were packed from random starts, the learned potential PET-MAD-S with D3 relaxed and varied the best of those, and DFT relaxed the lowest few. The free molecule is the lowest of up to four conformers, with its chain extended.", "known_errors": "This kind of calculation missed our marks against measured monolayers, each of which was compared at its measured density, or else at the one with the lowest energy per molecule. For 33 layers the change of work function was off by 0.5 to 0.6 eV (69 to 87%, by the functional), mostly too negative, which is about as poor as guessing one value. Only 8 of those were measured from a clean face, and there rev-vdW-DF2 was off by 0.4 eV (56%). The tilts of 22 were off by 23° (109%), mostly too large. The thicknesses of 13 were off by 18%, and the densities of 18 by 19%, both mostly too small. The energies are unchecked. A second, harder search of 55 random layers found a packing over 0.1 eV lower for 3 of them, by up to 0.3 eV (16%). It moved their changes of work function, which depend strongly on the packing, by about 0.14 eV (12%) on average, and by up to 1.6 eV. Finer k-points moved 16 layers' energies by at most 0.02 eV (0.3% on average). The layer is a perfect crystal with at most three molecules in its cell, on a flat face. So small a cell can space the heads unevenly, which overstates a layer's crowding. A real layer has disordered chains, domains and pinholes, and may rebuild the face, as thiolates do on Cu, Ag and Au by binding adatoms. The search started from the stated form of the head, with acidic protons free to move, so another form may be lower. No barrier to forming the layer, or to its falling apart, was calculated. The energies leave out the entropy that a gas loses on binding, and any solvent, so they don't by themselves say which density forms. ", "face": {"name": "bare Al(111)", "made": "The slab was cut from the bulk crystal, with 4 atomic layers. The lowest 2 are held at the bulk's places. It keeps the lattice constants of r²SCAN+rVV10, and was relaxed again in each layer's own cell.", "known_error": "This slab is thin: in single points with six more planes, three layers bound 0.05 to 0.14 eV (3 to 4%) more weakly, and their changes of work function were up to 0.1 eV (8%) more negative."}, "molecule": {"formula": "C₄H₁₀O₃S", "smiles": "OS(=O)(=O)CCCC", "R": "butyl"}, "equation": "R–SO₃H → RSO₃* + ½ H₂", "notation": "* marks what is on the face, and a negative energy is downhill from the clean face and the gas. A tilt is from the face's normal, and the thickness runs from the clean face's highest atom to each molecule's highest, both other than H, and is averaged over the cell's molecules. The change of work function is that of the vacuum level over the face, against that under the slab.", "layers": [{"molecules_per_nm²": 4.84, "area_per_molecule_Å²": 20.7, "molecules_in_the_cell": 1, "k_points": "10×10", "energy_of_the_equation_per_molecule_eV": {"rev-vdW-DF2": -2.26, "r²SCAN+rVV10": -2.3, "optB88-vdW": -2.56, "BEEF-vdW": -1.98}, "energy_per_area_in_rev-vdW-DF2_eV_per_nm²": -10.9, "change_of_work_function_eV": {"rev-vdW-DF2": -1.99, "r²SCAN+rVV10": -2.1, "optB88-vdW": -1.95, "BEEF-vdW": -1.89}, "work_function_of_the_clean_slab_eV": {"rev-vdW-DF2": 4.3, "r²SCAN+rVV10": 4.21, "optB88-vdW": 4.26, "BEEF-vdW": 4.32}, "tilt_of_each_tail_degrees": [38], "thickness_Å": 7.3, "gauche_bonds_within_the_cell's_tails": 0, "each_molecule's_bonds_to_the_face_Å": ["O–Al 1.97, O–Al 1.98"], "packings_relaxed_with_the_potential": 56, "DFT's_other_packings_above_it_eV_per_molecule": [0.0, 0.14]}, {"molecules_per_nm²": 4.15, "area_per_molecule_Å²": 24.1, "molecules_in_the_cell": 2, "k_points": "4×9", "energy_of_the_equation_per_molecule_eV": {"rev-vdW-DF2": -2.42, "r²SCAN+rVV10": -2.44, "optB88-vdW": -2.72, "BEEF-vdW": -2.21}, "energy_per_area_in_rev-vdW-DF2_eV_per_nm²": -10.0, "change_of_work_function_eV": {"rev-vdW-DF2": -0.91, "r²SCAN+rVV10": -1.0, "optB88-vdW": -0.87, "BEEF-vdW": -0.82}, "work_function_of_the_clean_slab_eV": {"rev-vdW-DF2": 4.23, "r²SCAN+rVV10": 4.15, "optB88-vdW": 4.21, "BEEF-vdW": 4.27}, "tilt_of_each_tail_degrees": [35, 38], "thickness_Å": 7.2, "gauche_bonds_within_the_cell's_tails": 0, "each_molecule's_bonds_to_the_face_Å": ["O–Al 1.94, O–Al 1.95", "O–Al 1.95, O–Al 1.95"], "packings_relaxed_with_the_potential": 80, "DFT's_other_packings_above_it_eV_per_molecule": [0.01, 0.19]}, {"molecules_per_nm²": 3.63, "area_per_molecule_Å²": 27.6, "molecules_in_the_cell": 1, "k_points": "8×8", "energy_of_the_equation_per_molecule_eV": {"rev-vdW-DF2": -2.41, "r²SCAN+rVV10": -2.43, "optB88-vdW": -2.7, "BEEF-vdW": -2.25}, "energy_per_area_in_rev-vdW-DF2_eV_per_nm²": -8.8, "change_of_work_function_eV": {"rev-vdW-DF2": -0.58, "r²SCAN+rVV10": -0.63, "optB88-vdW": -0.53, "BEEF-vdW": -0.49}, "work_function_of_the_clean_slab_eV": {"rev-vdW-DF2": 4.25, "r²SCAN+rVV10": 4.17, "optB88-vdW": 4.22, "BEEF-vdW": 4.29}, "tilt_of_each_tail_degrees": [38], "thickness_Å": 7.0, "gauche_bonds_within_the_cell's_tails": 0, "each_molecule's_bonds_to_the_face_Å": ["O–Al 1.93, O–Al 1.95"], "packings_relaxed_with_the_potential": 72, "DFT's_other_packings_above_it_eV_per_molecule": [0.01, 0.16]}], "between_the_densities": {"molecules_per_nm²_with_the_lowest_energy_per_molecule": {"rev-vdW-DF2": 4.15, "r²SCAN+rVV10": 4.15, "optB88-vdW": 4.15, "BEEF-vdW": 3.63}, "one_density_is_within_0.05_eV_of_the_lowest_in_every_method": true, "energy_of_each_added_molecule_eV": {"from 3.63 to 4.15 per nm²": {"rev-vdW-DF2": -2.5, "r²SCAN+rVV10": -2.5, "optB88-vdW": -2.9, "BEEF-vdW": -1.9}, "from 4.15 to 4.84 per nm²": {"rev-vdW-DF2": -1.3, "r²SCAN+rVV10": -1.5, "optB88-vdW": -1.6, "BEEF-vdW": -0.7}}, "note": "An added molecule's energy is a small difference between two layers, which magnifies their errors several times."}, "structure_of_one_layer": {"molecules_per_nm²": 4.84, "cell_Å": [[-4.23, -2.442, 0.0], [0.0, -4.885, 0.0], [0.0, 0.0, 36.0]], "atoms_Å": ["Al -2.82 -3.26 1.00 held", "Al -1.41 -4.07 3.30 held", "Al -0.01 -0.04 5.70", "Al -2.84 -3.25 8.22", "Al -1.41 -0.81 1.00 held", "Al 0.00 -1.63 3.30 held", "Al -2.79 -4.87 5.73", "Al -1.41 -0.84 8.24", "Al 0.00 -3.26 1.00 held", "Al -2.82 -1.63 3.30 held", "Al -1.45 -2.43 5.70", "Al -0.00 -3.26 7.91", "O -2.73 -3.41 10.18", "S -1.69 -4.21 10.89", "O -0.44 -3.50 11.08", "O -1.52 -5.54 10.22", "C -2.37 -4.56 12.50", "C -2.67 -3.28 13.27", "C -3.29 -3.58 14.63", "C -3.61 -2.32 15.43", "H -1.61 -5.19 13.00", "H -3.27 -5.16 12.31", "H -1.74 -2.70 13.40", "H -3.35 -2.65 12.66", "H -2.61 -4.23 15.21", "H -4.22 -4.17 14.48", "H -2.69 -1.74 15.64", "H -4.08 -2.57 16.40", "H -4.29 -1.66 14.88"]}, "run_times": ["rev-vdW-DF2 relaxation of a molecule in VASP, with the learned potential PET-MAD-S choosing the steps, 3 runs (18 atoms): 219 to 421 s each on 32 vCPUs (AMD EPYC, Intel Xeon).", "single points of a molecule in VASP, in rev-vdW-DF2, optB88-vdW, BEEF-vdW (18 atoms): 311 s on 32 vCPUs (AMD EPYC).", "single points of a molecule in VASP, in r²SCAN+rVV10 (18 atoms): 372 s on 32 vCPUs (AMD EPYC).", "rev-vdW-DF2 relaxation of a molecule in VASP, with the learned potential PET-MAD-S choosing the steps (2 atoms): 160 s on 8 vCPUs (AMD EPYC).", "single points of a molecule in VASP, in rev-vdW-DF2, optB88-vdW, BEEF-vdW (2 atoms): 206 s on 8 vCPUs (AMD EPYC).", "single points of a molecule in VASP, in r²SCAN+rVV10 (2 atoms): 183 s on 8 vCPUs (AMD EPYC).", "search over packings with the learned potential PET-MAD-S and D3, 2 runs (29 to 33 atoms): 186 to 205 s each on 16 vCPUs (AMD EPYC).", "rev-vdW-DF2 relaxation in VASP, with the learned potential PET-MAD-S choosing the steps, 13 runs (12 to 33 atoms): 283 to 1,997 s each on 16 vCPUs (AMD EPYC, Intel Xeon).", "single points in VASP, in rev-vdW-DF2, optB88-vdW, BEEF-vdW, 7 runs (12 to 33 atoms): 394 to 869 s each on 16 vCPUs (AMD EPYC, Intel Xeon).", "single points in VASP, in r²SCAN+rVV10, 6 runs (12 to 62 atoms): 702 to 2,201 s each on 32 vCPUs (AMD EPYC).", "single points in VASP, in rev-vdW-DF2, with spin, 2 runs (29 to 33 atoms): 362 to 447 s each on 16 vCPUs (AMD EPYC).", "search over packings with the learned potential PET-MAD-S and D3 (62 atoms): 316 s on 32 vCPUs (AMD EPYC).", "rev-vdW-DF2 relaxation in VASP, with the learned potential PET-MAD-S choosing the steps, 3 runs (62 atoms): 1,466 to 4,280 s each on 32 vCPUs (AMD EPYC, Intel Xeon).", "single points in VASP, in rev-vdW-DF2, optB88-vdW, BEEF-vdW (62 atoms): 1,226 s on 32 vCPUs (AMD EPYC).", "single points in VASP, in rev-vdW-DF2, with spin (62 atoms): 627 s on 32 vCPUs (AMD EPYC)."]}